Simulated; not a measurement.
{"series": "Local modes of Fe_Ga–P_N in wurtzite GaN, by charge", "what_changes": "the charge", "about": "These values are gathered from the members' own records, and the series may have further members that aren't given here. A pair of members is compared in the methods that have both. The methods disagree on it if two put it in opposite orders, each by more than any stated margin, and it's otherwise too close to tell if one is within that margin. Signs are counted likewise. A percentage is null where the mean size is within the margin. Agreement between methods doesn't show that they're right.", "quantities": [{"quantity": "the harmonic wavenumber of the highest local vibrational mode of the defect's light atoms and their neighbours, in cm⁻¹", "methods_and_checks": ["Plane-wave PAW DFT in VASP, by finite displacements, in cells of 64 to 224 sites. Each method relaxes the defect itself, on one fixed lattice. A mode counts as local only outside the host's phonon bands, so a defect with none may still vibrate faster than one whose mode lies in a gap between them. Another method's value is for the mode that is highest in r²SCAN, though it may not be that method's own highest. It's r²SCAN's value times their ratio, which may be from a smaller cell or fewer k-points. A small v is a vacancy. For modes of heavier atoms, r²SCAN passed a check against 45 measured lines in semiconductors, with none in an oxide. It found no mode for one. Its harmonic values of the rest were 2.0% off on average and 9% at worst, and its changes between defects in one host were 8% off, with the right sign in 269 of the 270 that were over 3%. HSE06 was about 2% off, and PBEsol and RPBE 3 to 4% too low."], "members": [{"member": "-1", "note": "In r²SCAN it lies in the gap between the host's phonon bands, from 342 to 538 cm⁻¹. The light atom with the largest share is P (72%), which is nearest to Ga at 2.20 Å and Ga at 2.20 Å.", "r²SCAN": 476.0, "HSE06": 477.0, "PBEsol": 460.0, "RPBE": 469.0}, {"member": "0", "note": "In r²SCAN it lies in the gap between the host's phonon bands, from 342 to 538 cm⁻¹. The light atom with the largest share is P (74%), which is nearest to Ga at 2.21 Å and Ga at 2.21 Å.", "r²SCAN": 460.0, "HSE06": 461.0, "PBEsol": 437.0, "RPBE": 448.0}, {"member": "+1", "note": "In r²SCAN it lies in the gap between the host's phonon bands, from 342 to 538 cm⁻¹. The light atom with the largest share is P (71%), which is nearest to Fe at 2.16 Å and Ga at 2.25 Å.", "r²SCAN": 428.0, "HSE06": 403.0, "PBEsol": 435.0, "RPBE": 440.0}], "agreement": {"margin": 10.0, "all methods": {"on_each_member's_sign": {"agree": 3, "disagree": 0}, "on_each_pair's_order": {"agree": 2, "disagree": 0, "too_close_to_tell": 1}}, "HSE06 against r²SCAN": {"on_each_member's_sign": {"agree": 3, "disagree": 0}, "on_each_pair's_order": {"agree": 3, "disagree": 0}, "mean_difference": -7.67, "mean_absolute_difference_as_percent_of_the_mean_size": 2.0, "mean_absolute_difference_in_changes_between_members_as_percent_of_their_mean_size": 54.2}, "PBEsol against r²SCAN": {"on_each_member's_sign": {"agree": 3, "disagree": 0}, "on_each_pair's_order": {"agree": 2, "disagree": 0, "too_close_to_tell": 1}, "mean_difference": -10.7, "mean_absolute_difference_as_percent_of_the_mean_size": 3.4, "mean_absolute_difference_in_changes_between_members_as_percent_of_their_mean_size": 62.5}, "RPBE against r²SCAN": {"on_each_member's_sign": {"agree": 3, "disagree": 0}, "on_each_pair's_order": {"agree": 2, "disagree": 0, "too_close_to_tell": 1}, "mean_difference": -2.33, "mean_absolute_difference_as_percent_of_the_mean_size": 2.3, "mean_absolute_difference_in_changes_between_members_as_percent_of_their_mean_size": 50.0}}}]}